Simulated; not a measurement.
{"formula": "La6MgSn2S14", "space_group": "P3", "property": "infrared spectrum", "method": {"name": "r²SCAN, from the harmonic vibrations at Γ and the Born charges", "program": "dft", "known_error": "In our tests of r²SCAN on 200 measured infrared and Raman lines of 41 crystals, half of the frequencies were within 1.6% and nine in ten within 7%, soft ones worst, but no intensity was compared with a measurement."}, "notes": ["By symmetry, the optical modes are 22A + 22E, seen in both Raman and infrared spectra.", "Only a few kinds of bond are examined in naming a mode's motion, so it may also stretch others.", "The lines are at their harmonic, transverse frequencies. Stability away from Γ wasn't calculated. Intensities are areas, averaged over directions and for a mole of the formula as it's written. A relative one has the largest as 100. Brackets give the direction of the field that is absorbed. Only the main shares of the kinetic energy are given.", "The values leave out spin–orbit coupling.", "The remaining notes are on the crystal's structure and ground state.", "The gap in r²SCAN is typically 20 to 30% too narrow, by our tests."], "structure": {"cell": {"a": 10.38, "c": 6.04}, "sites": [["La", "3d", 0.1323, 0.3577, 0], ["La", "3d", 0.356, 0.2226, 0.4949], ["Mg", "1a", 0, 0, 0.7741], ["Sn", "1b", "1/3", "2/3", 0.4249], ["Sn", "1c", "2/3", "1/3", 0.9164], ["S", "1b", "1/3", "2/3", 0.8137], ["S", "1c", "2/3", "1/3", 0.3061], ["S", "3d", 0.0928, 0.5782, 0.2589], ["S", "3d", 0.0944, 0.2452, 0.5405], ["S", "3d", 0.2456, 0.1537, 0.0111], ["S", "3d", 0.5164, 0.0923, 0.7523]], "relaxed_in": "r²SCAN", "starting_structure": "a guess, made by putting other elements into another crystal's structure, and relaxing or resizing it with learned potentials"}, "values": {"infrared_active_lines": 44, "strongest_line_cm-1": 231, "its_intensity_km_per_mol": 2391, "total_intensity_km_per_mol": 11278, "highest_polar_longitudinal_frequency_cm-1": 404, "lines": [{"frequency_cm-1": 49, "symmetry": "A (∥ c)", "relative_intensity": 3, "raman_active": true, "kinetic_energy": "La 82%, S 17%"}, {"frequency_cm-1": 68, "symmetry": "E (⊥ c)", "relative_intensity": 0, "raman_active": true, "kinetic_energy": "La 48%, Sn 37%, S 16%"}, {"frequency_cm-1": 73, "symmetry": "E (⊥ c)", "relative_intensity": 0, "raman_active": true, "kinetic_energy": "La 56%, Sn 32%"}, {"frequency_cm-1": 78, "symmetry": "A (∥ c)", "relative_intensity": 2, "raman_active": true, "kinetic_energy": "La 56%, Sn 29%"}, {"frequency_cm-1": 79, "symmetry": "E (⊥ c)", "relative_intensity": 0, "raman_active": true, "kinetic_energy": "La 87%"}, {"frequency_cm-1": 86, "symmetry": "A (∥ c)", "relative_intensity": 3, "raman_active": true, "kinetic_energy": "La 78%"}, {"frequency_cm-1": 91, "symmetry": "E (⊥ c)", "relative_intensity": 1, "raman_active": true, "kinetic_energy": "La 44%, Sn 38%, S 17%"}, {"frequency_cm-1": 95, "symmetry": "E (⊥ c)", "relative_intensity": 0, "raman_active": true, "kinetic_energy": "La 74%, Sn 16%"}, {"frequency_cm-1": 100, "symmetry": "A (∥ c)", "relative_intensity": 15, "raman_active": true, "kinetic_energy": "S 52%, La 27%"}, {"frequency_cm-1": 110, "symmetry": "E (⊥ c)", "relative_intensity": 0, "raman_active": true, "kinetic_energy": "La 77%"}, {"frequency_cm-1": 112, "symmetry": "E (⊥ c)", "relative_intensity": 0, "raman_active": true, "kinetic_energy": "La 77%, S 16%"}, {"frequency_cm-1": 114, "symmetry": "A (∥ c)", "relative_intensity": 19, "raman_active": true, "kinetic_energy": "La 45%, Sn 36%, S 18%"}, {"frequency_cm-1": 126, "symmetry": "A (∥ c)", "relative_intensity": 14, "raman_active": true, "kinetic_energy": "La 61%, S 20%, Sn 17%"}, {"frequency_cm-1": 134, "symmetry": "E (⊥ c)", "relative_intensity": 18, "raman_active": true, "kinetic_energy": "S 90%"}, {"frequency_cm-1": 134, "symmetry": "A (∥ c)", "relative_intensity": 4, "raman_active": true, "kinetic_energy": "La 61%, Sn 23%, S 16%"}, {"frequency_cm-1": 154, "symmetry": "E (⊥ c)", "relative_intensity": 14, "raman_active": true, "kinetic_energy": "S 88%"}, {"frequency_cm-1": 158, "symmetry": "A (∥ c)", "relative_intensity": 0, "raman_active": true, "kinetic_energy": "La 86%"}, {"frequency_cm-1": 161, "symmetry": "E (⊥ c)", "relative_intensity": 54, "raman_active": true, "kinetic_energy": "S 83%, La 15%"}, {"frequency_cm-1": 174, "symmetry": "A (∥ c)", "relative_intensity": 3, "raman_active": true, "kinetic_energy": "S 90%"}, {"frequency_cm-1": 178, "symmetry": "E (⊥ c)", "relative_intensity": 7, "raman_active": true, "kinetic_energy": "S 89%", "motion": "turns SnS₄ groups"}, {"frequency_cm-1": 179, "symmetry": "A (∥ c)", "relative_intensity": 10, "raman_active": true, "kinetic_energy": "S 80%"}, {"frequency_cm-1": 181, "symmetry": "A (∥ c)", "relative_intensity": 1, "raman_active": true, "kinetic_energy": "S 82%"}, {"frequency_cm-1": 183, "symmetry": "E (⊥ c)", "relative_intensity": 15, "raman_active": true, "kinetic_energy": "S 93%", "motion": "bends SnS₄ groups"}, {"frequency_cm-1": 194, "symmetry": "E (⊥ c)", "relative_intensity": 20, "raman_active": true, "kinetic_energy": "S 94%"}, {"frequency_cm-1": 197, "symmetry": "E (⊥ c)", "relative_intensity": 7, "raman_active": true, "kinetic_energy": "S 91%", "motion": "bends SnS₄ groups"}, {"frequency_cm-1": 201, "symmetry": "A (∥ c)", "relative_intensity": 0, "raman_active": true, "kinetic_energy": "S 87%"}, {"frequency_cm-1": 203, "symmetry": "E (⊥ c)", "relative_intensity": 12, "raman_active": true, "kinetic_energy": "S 91%"}, {"frequency_cm-1": 213, "symmetry": "A (∥ c)", "relative_intensity": 14, "raman_active": true, "kinetic_energy": "S 49%, Mg 43%", "motion": "stretches Mg–S"}, {"frequency_cm-1": 217, "symmetry": "A (∥ c)", "relative_intensity": 29, "raman_active": true, "kinetic_energy": "S 87%"}, {"frequency_cm-1": 231, "symmetry": "E (⊥ c)", "relative_intensity": 100, "raman_active": true, "kinetic_energy": "S 82%"}, {"frequency_cm-1": 233, "symmetry": "A (∥ c)", "relative_intensity": 6, "raman_active": true, "kinetic_energy": "S 84%"}, {"frequency_cm-1": 236, "symmetry": "A (∥ c)", "relative_intensity": 1, "raman_active": true, "kinetic_energy": "S 95%"}, {"frequency_cm-1": 238, "symmetry": "E (⊥ c)", "relative_intensity": 0, "raman_active": true, "kinetic_energy": "S 92%", "motion": "bends SnS₄ groups"}, {"frequency_cm-1": 248, "symmetry": "A (∥ c)", "relative_intensity": 0, "raman_active": true, "kinetic_energy": "S 94%"}, {"frequency_cm-1": 257, "symmetry": "E (⊥ c)", "relative_intensity": 10, "raman_active": true, "kinetic_energy": "S 51%, Mg 44%", "motion": "stretches Mg–S"}, {"frequency_cm-1": 263, "symmetry": "A (∥ c)", "relative_intensity": 0, "raman_active": true, "kinetic_energy": "S 96%"}, {"frequency_cm-1": 282, "symmetry": "E (⊥ c)", "relative_intensity": 0, "raman_active": true, "kinetic_energy": "S 96%"}, {"frequency_cm-1": 303, "symmetry": "E (⊥ c)", "relative_intensity": 43, "raman_active": true, "kinetic_energy": "S 74%, Mg 22%"}, {"frequency_cm-1": 343, "symmetry": "E (⊥ c)", "relative_intensity": 27, "raman_active": true, "kinetic_energy": "S 81%, Sn 18%", "motion": "stretches Sn–S antisymmetrically"}, {"frequency_cm-1": 343, "symmetry": "A (∥ c)", "relative_intensity": 0, "raman_active": true, "kinetic_energy": "S 98%", "motion": "stretches Sn–S symmetrically"}, {"frequency_cm-1": 345, "symmetry": "A (∥ c)", "relative_intensity": 0, "raman_active": true, "kinetic_energy": "S 99%", "motion": "stretches Sn–S symmetrically"}, {"frequency_cm-1": 354, "symmetry": "E (⊥ c)", "relative_intensity": 0, "raman_active": true, "kinetic_energy": "S 80%, Sn 19%", "motion": "stretches Sn–S antisymmetrically"}, {"frequency_cm-1": 392, "symmetry": "A (∥ c)", "relative_intensity": 10, "raman_active": true, "kinetic_energy": "S 82%, Sn 18%", "motion": "stretches Sn–S antisymmetrically"}, {"frequency_cm-1": 395, "symmetry": "A (∥ c)", "relative_intensity": 9, "raman_active": true, "kinetic_energy": "S 82%, Sn 18%", "motion": "stretches Sn–S antisymmetrically"}]}, "ground_state": {"method": "r²SCAN", "program": "dft", "energy_above_hull_meV_per_atom": 0, "magnetic_order": "none"}, "notes_on_the_results": {"notes": ["The Born charges, as means over directions and each element's atoms, are 4.24 for La, 2.06 for Mg, 3.21 for Sn and −2.42 for S. A line's dipole needn't follow from the mean Born charges, since their principal values run from 3.51 to 5.03 for La and from −3.47 to −1.68 for S."]}, "run_times": {"this_property": ["r²SCAN DFPT Γ-point phonons, permittivity and Born charges with their ground state (23 atoms, 36 k-points, further k-points of its own for the field's response): 2.6 min on 16 vCPUs (Intel Xeon)."]}}